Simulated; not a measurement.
{"film": "amorphous In–Ga–Zn oxide (In:Ga:Zn = 2:1:3)", "defect": "an oxygen vacancy", "series": "Oxygen vacancies in amorphous In–Ga–Zn oxide (In:Ga:Zn = 2:1:3), from site to site", "method": "Plane-wave PAW DFT in our DFT code, at the one k-point (¼, ¼, ¼) and at the film's own fixed lattice. r²SCAN found the structures, with the middle of a smooth cutoff at 330 eV in the searches and then at 540 eV. HSE06, DD-PBE0 and HISS are single points at those structures, at 510 eV. DD-PBE0 has 1/ε∞ = 0.26 of exact exchange, by the film's calculated ε∞, and HISS is a double range-separated hybrid. An even number of electrons was relaxed without spin, and then tested for a lower magnetic state in r²SCAN, but in the hybrids only at saddles with a narrow gap. \"HSE06, relaxed\" is no single point, but has each structure converged again in HSE06. At each charge DFT relaxed starting structures about the site, and for a full shell that stayed there a learned potential proposed more. The lowest form at the site was taken, which needn't be the lowest in the cell. Where hops were searched, it then settled, step by step, into any lower minimum that it reaches with its electrons kept, either over less than 0.2 eV or, if that minimum is no hop away, by a way no higher than its lowest hop. Values are for the settled form unless they say otherwise. A vacancy lies at that O site of the perfect film which is left over when all O are matched to those by the least movement, so it can move while trapped electrons stay on some of the same metals. An ionised one often settles at another site, and its main level then includes that move. Annealing, which wasn't done, would let an ionised one find lower sites and the glass close up further about it, and so raise its levels. A hop moves an O or H by over 1.5 Å to another site, or changes what an H is bonded to. It keeps any trapped electrons at every minimum and saddle on its way, and in r²SCAN has a barrier back of at least 0.15 eV. Its barrier is r²SCAN's highest saddle over the start, with no zero-point energy or correction for images. Where it has several, those within 0.1 eV of that one were tested too, and some lower ones, as where its prefactor is large. Its rate adds the waiting time over any of them that lengthens the wait by a quarter or more in some method. An untested one may still be the slowest. A rate is along that one way, and counts no time in any minimum but the start. A hop's end may fall further. A single hop may be undone, so these aren't the activation energies of diffusion. Climbing-image nudged elastic bands (NEBs) ran towards the likeliest neighbouring minima. A saddle was sought at each hump, and any that converged was relaxed down both sides, until saddles, or NEBs with no hump, joined the two ends, or a few rounds had run. The lowest hops found are given, with each sort of end in turn. Rates are from harmonic transition-state theory with quantum modes and no thermal expansion, times Skodje and Truhlar's tunnelling factor for a parabolic barrier. A prefactor is one saddle's rate divided by exp(−barrier/kT), so it includes the zero-point energy, which the barrier leaves out. Every method's rate has r²SCAN's prefactor, in which any other mode within 15 cm⁻¹ of zero counts as 15. The modes are the whole cell's, at the lower cutoff. Structures and charges are r²SCAN's. In, Ga and Zn count as bonded to O within 2.65, 2.35 and 2.5 Å, and to H within 2.45, 2.2 and 2.25. A bond to O is broken or made if it passes that by 0.15 Å on both sides. Coordinates are in Å from the O, the vacant site, the H or the middle of two H.", "film's_making": "The film is modelled by 7 cubic, periodic and stoichiometric cells of 162 atoms, with no surface and no hydrogen of their own. A learned potential cooled each from a melt, at 10 K/ps from 1,900 to 700 K, at no pressure. 3 more of this film's cells were dropped for beginning to crystallise. r²SCAN relaxed the cells to zero pressure, though a cube keeps a shear stress of about 1 GPa, and aged them: it put a vacancy (neutral, and +2) or a proton at each O, or a hydride beside each metal atom, relaxed, undid that and relaxed again, and kept any form that was over 0.04 eV lower with no O–O or metal–metal bond. A wider search can still find lower ones. A sputtered or ALD film isn't made so, and its structure may differ.", "known_errors": "At 34 sites r²SCAN's search was repeated with twice the effort and another seed. Of their 50 lowest barriers, 37 stayed within 0.05 eV. The rest moved by a median of 24%, and three several-fold, mostly as the defect began in another form. At the full cutoff and with opposite finite differences, 12 hops' r²SCAN prefactors moved by 0.08 of a decade (root mean square; 20%), but the harmonic approximation itself wasn't tested. Converged again in cells eight times as large, in r²SCAN at the lower cutoff, 61 barriers moved by 0.10 eV (root mean square; 12% of their mean), and most where the defect rearranges the film widely. Nine more had saddles whose filled level lay over r²SCAN's conduction edge or within 0.3 eV of it, and at least four of those ionised. Even with their electrons kept at the defect, the nine fell by 25% on average (17% in HSE06 at those structures), and two by over 75%. At the same structures, 31 r²SCAN barriers differed in VASP by 0.05 eV (root mean square; 6%). Against the RPA at the same structures, 36 barriers of defects with H were on average 12% lower in r²SCAN, and 7 to 8% in HSE06 and DD-PBE0, while HISS's scattered by 12%. For 24 of bare vacancies, the root mean square difference was 5% in HSE06 and DD-PBE0, 10% in r²SCAN and 14% in HISS. ", "lab_check": "We found no measured barrier or rate that is known to be this defect's, so these values are unchecked. Models of films' anneals and transistors' drift that were built on like calculations have missed their tests against measurements.", "cell": {"atoms": "In24 Ga12 Zn36 O90", "side_Å": 12.71, "film's_density_g/cm³": 6.06}, "site": "cell 5, site 88 (InZn2), an O that was chosen at random, apart from its cell's others", "charges": [{"charge": "+2", "start": {"vacant_O_site_in_the_perfect_film,_which_isn't_the_chosen_one": {"its_metals_(and_how_many_O_each_has)": "Ga at 1.84 Å (4 O), Zn at 1.90 Å (4 O), Ga at 1.97 Å (5 O)", "Bader_charge_e": -1.32, "electron's_potential_energy_over_the_mean_at_O_eV": 0.19}}, "search": "23 relaxations at neighbouring places, 57 NEBs and 62 saddles", "hops": [{"hop": "the vacancy moves", "saddles_on_the_way": 1, "film's_change": {"furthest_move": "O by 1.91 Å", "move_over_0.5_Å": "5 O and 3 Zn", "bonds_broken": "1 In–O, 1 Ga–O and 4 Zn–O", "bonds_made": "1 Ga–O and 4 Zn–O"}, "saddle": {"its_unstable_mode_moves_most": "O", "moving_O's_metals": "Ga at 1.86 Å (4 O), Zn at 1.97 Å (4 O), Zn at 2.03 Å (4 O)", "atoms_within_3.5_Å_of_the_moving_O_xyz": "O 0.00 0.00 0.00; Ga 0.29 -0.05 -1.83; Zn -1.90 -0.28 0.43; Zn 1.05 -0.92 1.47; Ga -0.94 2.22 -0.48; O -1.92 1.51 1.24; O -0.21 1.71 -2.15; O 2.16 -0.23 -1.88; O 1.78 -2.52 0.42; O -0.32 -1.32 2.81; Zn -1.17 0.57 2.95; O -0.83 -0.94 -2.98; O 0.65 1.25 2.94; O -3.08 -0.25 -1.14; O -2.47 -2.02 0.95; Zn 0.81 2.72 1.78", "imaginary_wavenumber_cm⁻¹": 53}, "end": {"metals_about_the_emptied_site": "InGaZn2"}, "end_over_the_start_eV": {"r²SCAN": -0.1, "HSE06": -0.22, "DD-PBE0": -0.23, "HISS": -0.33, "HSE06, relaxed": -0.22}, "barrier_eV": {"r²SCAN": 0.35, "HSE06": 0.35, "DD-PBE0": 0.35, "HISS": 0.41, "HSE06, relaxed": 0.35}, "barrier's_range_across_methods": {"eV": 0.06, "percent_of_their_mean": 17}, "zero-point_change_eV": -0.02, "rates": {"100 °C": {"prefactor_THz": 8.6, "log10_of_the_rate_per_second": {"r²SCAN": 8.2, "HSE06": 8.3, "DD-PBE0": 8.2, "HISS": 7.4, "HSE06, relaxed": 8.2}, "range_in_decades": 0.8}, "250 °C": {"prefactor_THz": 8.2, "log10_of_the_rate_per_second": {"r²SCAN": 9.6, "HSE06": 9.6, "DD-PBE0": 9.5, "HISS": 9.0, "HSE06, relaxed": 9.5}, "range_in_decades": 0.6}, "400 °C": {"prefactor_THz": 8.1, "log10_of_the_rate_per_second": {"r²SCAN": 10.3, "HSE06": 10.3, "DD-PBE0": 10.3, "HISS": 9.9, "HSE06, relaxed": 10.3}, "range_in_decades": 0.5}}}, {"hop": "the vacancy moves", "saddles_on_the_way": 2, "film's_change": {"furthest_move": "O by 3.23 Å", "move_over_0.5_Å": "6 O, 4 Zn and 1 Ga", "bonds_broken": "5 Zn–O", "bonds_made": "1 Ga–O and 5 Zn–O"}, "saddle": {"its_unstable_mode_moves_most": "O", "moving_O's_metals": "Zn at 1.84 Å (3 O), Zn at 2.03 Å (5 O), In at 2.39 Å (6 O)", "atoms_within_3.5_Å_of_the_moving_O_xyz": "O 0.00 0.00 0.00; Zn 0.14 -1.60 0.90; Zn 1.75 0.50 -0.90; In -0.47 2.30 0.46; Zn -2.69 -0.32 -0.32; O 1.52 2.28 -0.16; O 1.18 -0.89 -2.36; O -2.38 1.65 -0.25; Zn -0.14 -2.30 -1.91; O -0.83 1.57 2.52; Zn 1.09 0.84 2.96; O -1.08 -2.22 2.18; O 1.25 -3.21 0.55; Zn -1.93 1.97 -2.14", "imaginary_wavenumber_cm⁻¹": 89}, "end": {"metals_about_the_emptied_site": "Zn4"}, "end_over_the_start_eV": {"r²SCAN": -0.03, "HSE06": -0.03, "DD-PBE0": -0.03, "HISS": -0.07, "HSE06, relaxed": -0.04}, "barrier_eV": {"r²SCAN": 0.87, "HSE06": 0.96, "DD-PBE0": 0.98, "HISS": 1.17, "HSE06, relaxed": 0.96}, "barrier's_range_across_methods": {"eV": 0.3, "percent_of_their_mean": 31}, "zero-point_change_eV": -0.04, "rates": {"100 °C": {"prefactor_THz": 7.7, "log10_of_the_rate_per_second": {"r²SCAN": 1.2, "HSE06": -0.1, "DD-PBE0": -0.3, "HISS": -2.9, "HSE06, relaxed": 0.0}, "range_in_decades": 4.1}, "250 °C": {"prefactor_THz": 6.6, "log10_of_the_rate_per_second": {"r²SCAN": 4.5, "HSE06": 3.5, "DD-PBE0": 3.4, "HISS": 1.5, "HSE06, relaxed": 3.6}, "range_in_decades": 2.9}, "400 °C": {"prefactor_THz": 6.2, "log10_of_the_rate_per_second": {"r²SCAN": 6.3, "HSE06": 5.6, "DD-PBE0": 5.5, "HISS": 4.0, "HSE06, relaxed": 5.6}, "range_in_decades": 2.3}}}, {"hop": "the vacancy moves", "saddles_on_the_way": 1, "film's_change": {"furthest_move": "O by 1.53 Å", "move_over_0.5_Å": "6 O, 3 Zn, 1 Ga and 1 In", "bonds_broken": "1 In–O, 1 Ga–O and 4 Zn–O", "bonds_made": "6 Zn–O"}, "saddle": {"its_unstable_mode_moves_most": "Ga", "moving_O's_metals": "Ga at 1.80 Å (3 O), Zn at 1.95 Å (4 O), Zn at 1.96 Å (4 O), Zn at 2.48 Å (5 O)", "atoms_within_3.5_Å_of_the_moving_O_xyz": "O 0.00 0.00 0.00; Ga -1.18 -1.28 -0.44; Zn -0.75 1.78 0.26; Zn 1.84 -0.59 -0.30; Zn 0.33 -1.66 1.82; O -0.09 -2.65 -0.43; O -0.55 -0.26 2.77; O 2.75 1.21 -0.49; O 2.30 -1.50 1.36; O -1.73 2.02 -1.53; O -2.76 -0.87 -1.07; O -2.46 1.51 1.22; O 2.22 -1.03 -2.19; O 0.58 3.23 0.44; Zn 2.08 1.08 -2.41", "imaginary_wavenumber_cm⁻¹": 72}, "end": {"metals_about_the_emptied_site": "InGa2"}, "end_over_the_start_eV": {"r²SCAN": 0.65, "HSE06": 0.65, "DD-PBE0": 0.64, "HISS": 0.66}, "barrier_eV": {"r²SCAN": 0.99, "HSE06": 0.96, "DD-PBE0": 0.95, "HISS": 0.93, "HSE06, relaxed": 0.94}, "barrier's_range_across_methods": {"eV": 0.06, "percent_of_their_mean": 6}, "zero-point_change_eV": 0.02, "rates": {"100 °C": {"prefactor_THz": 3.7, "log10_of_the_rate_per_second": {"r²SCAN": -0.8, "HSE06": -0.3, "DD-PBE0": -0.2, "HISS": 0.0, "HSE06, relaxed": -0.1}, "range_in_decades": 0.7}, "250 °C": {"prefactor_THz": 4.4, "log10_of_the_rate_per_second": {"r²SCAN": 3.1, "HSE06": 3.4, "DD-PBE0": 3.5, "HISS": 3.7, "HSE06, relaxed": 3.6}, "range_in_decades": 0.5}, "400 °C": {"prefactor_THz": 4.7, "log10_of_the_rate_per_second": {"r²SCAN": 5.3, "HSE06": 5.5, "DD-PBE0": 5.6, "HISS": 5.7, "HSE06, relaxed": 5.7}, "range_in_decades": 0.4}}, "notes": ["At the end, relaxing in HSE06 led to another structure, with a move of 0.8 Å, so that has no value."]}]}, {"charge": "0", "start": {"vacant_O_site_in_the_perfect_film": {"its_metals_(and_how_many_O_each_has)": "Zn at 1.88 Å (4 O), Zn at 1.92 Å (4 O), In at 2.04 Å (5 O)", "Bader_charge_e": -1.28, "electron's_potential_energy_over_the_mean_at_O_eV": 0.29}, "trapped_electrons": {"of_the_highest_filled_level": "Zn with 2 O has 19% (and gains 0.57 e), In with 4 O has 14% (and gains 0.57 e)", "closest_of_those_metals": "Zn–In at 2.55 Å, against 3.24 in the perfect film"}}, "search": "14 relaxations at neighbouring places, 18 NEBs and 19 saddles", "ionising": "It can give electrons to the conduction band. In r²SCAN the lowest such way found has its top 0.87 eV over the start. That is only an upper bound, and has no rate, since the band lies well over its true edge at this k-point. That way is lower than any hop that was found at this charge, so in r²SCAN it would probably ionise first.", "hops": [{"hop": "the vacancy moves", "saddles_on_the_way": 1, "film's_change": {"furthest_move": "O by 3.35 Å", "move_over_0.5_Å": "4 O and 3 Zn", "bonds_broken": "2 In–O and 4 Zn–O", "bonds_made": "1 In–O and 4 Zn–O"}, "saddle": {"its_unstable_mode_moves_most": "O", "moving_O's_metals": "Zn at 1.90 Å (3 O), Zn at 1.94 Å (4 O), Zn at 1.96 Å (4 O)", "atoms_within_3.5_Å_of_the_moving_O_xyz": "O 0.00 0.00 0.00; Zn -1.43 0.70 1.04; Zn 1.69 0.83 -0.45; Zn -1.04 -1.02 -1.31; Zn 1.25 -2.05 -0.78; O -2.10 -1.10 1.53; O 0.52 -1.29 -2.52; O 0.98 2.00 -1.92; O 2.77 -0.89 -0.64; In 1.13 0.53 2.75; O 0.95 -2.70 1.13; O -1.84 2.47 0.20; O -1.11 -2.89 -0.62; Ga -0.96 -2.70 1.40; Zn -0.79 2.68 -1.58; Zn 1.11 0.48 -3.12", "imaginary_wavenumber_cm⁻¹": 96}, "end": {"trapped_electrons": {"of_the_highest_filled_level": "Zn with 3 O has 18% (and gains 0.55 e), Zn with 3 O has 13% (and gains 0.30 e), In with 4 O has 8% (and gains 0.28 e)", "closest_of_those_metals": "Zn–Zn at 2.48 Å, against 2.85 in the perfect film"}, "metals_about_the_emptied_site": "InZn3"}, "end_over_the_start_eV": {"r²SCAN": 0.11, "HSE06": 0.11, "DD-PBE0": 0.13, "HISS": 0.17, "HSE06, relaxed": 0.07}, "barrier_eV": {"r²SCAN": 1.73, "HSE06": 1.93, "DD-PBE0": 2.04, "HISS": 2.38}, "barrier's_range_across_methods": {"eV": 0.65, "percent_of_their_mean": 32}, "zero-point_change_eV": -0.04, "rates": {"100 °C": {"prefactor_THz": 52.0, "log10_of_the_rate_per_second": {"DD-PBE0": -13.8}}, "250 °C": {"prefactor_THz": 45.0, "log10_of_the_rate_per_second": {"DD-PBE0": -6.0}}, "400 °C": {"prefactor_THz": 43.0, "log10_of_the_rate_per_second": {"DD-PBE0": -1.6}}}, "notes": ["At the saddle, in relaxed HSE06, the electrons lie in the conduction band, so there is no value.", "At the saddle, in r²SCAN, HSE06 and HISS, the highest filled level lies over the conduction edge or within 0.3 eV of it, so in a larger cell the band may take its electrons.", "At the saddle, the program warns of gap_may_close in HSE06 and relaxed HSE06."]}, {"hop": "the vacancy moves", "saddles_on_the_way": 2, "film's_change": {"furthest_move": "O by 2.75 Å", "move_over_0.5_Å": "4 O and 2 Zn", "bonds_broken": "2 In–O, 1 Ga–O and 1 Zn–O", "bonds_made": "4 Zn–O"}, "saddle": {"its_unstable_mode_moves_most": "O", "moving_O's_metals": "Zn at 1.98 Å (4 O), In at 2.08 Å (4 O), Zn at 2.19 Å (4 O)", "atoms_within_3.5_Å_of_the_moving_O_xyz": "O 0.00 0.00 0.00; Zn 1.21 -0.97 -1.23; In -1.33 1.35 0.87; Zn -0.46 1.00 -1.89; Ga 1.10 -1.68 1.45; O 0.51 2.44 0.68; In 2.25 0.92 1.20; O 0.31 -0.61 -2.81; O 1.22 -2.70 -0.20; O -1.57 -2.38 -0.88; O 2.99 -0.59 -0.64; O -2.71 0.30 1.94; O 1.25 1.88 -2.53; Zn 1.51 2.90 -0.95; O -0.17 -2.30 2.58; Zn -1.22 -1.77 -2.74", "imaginary_wavenumber_cm⁻¹": 317}, "end": {"trapped_electrons": {"of_the_highest_filled_level": "Ga with 3 O has 21% (and gains 0.74 e), In with 5 O has 12% (and gains 0.38 e)", "closest_of_those_metals": "Ga–In at 2.75 Å, against 3.34 in the perfect film"}, "metals_about_the_emptied_site": "In2GaZn"}, "end_over_the_start_eV": {"r²SCAN": 1.76, "HSE06": 1.71, "DD-PBE0": 1.72, "HISS": 1.79, "HSE06, relaxed": 1.71}, "barrier_eV": {"r²SCAN": 3.07, "HSE06": 3.29, "DD-PBE0": 3.36, "HISS": 3.71, "HSE06, relaxed": 3.28}, "barrier's_range_across_methods": {"eV": 0.64, "percent_of_their_mean": 19}, "zero-point_change_eV": -0.06, "rates": {"100 °C": {"prefactor_THz": 82.0, "log10_of_the_rate_per_second": {"HSE06": -30.5, "DD-PBE0": -31.4, "HISS": -36.2, "HSE06, relaxed": -30.4}, "range_in_decades": 5.8}, "250 °C": {"prefactor_THz": 67.0, "log10_of_the_rate_per_second": {"HSE06": -17.8, "DD-PBE0": -18.5, "HISS": -21.9, "HSE06, relaxed": -17.8}, "range_in_decades": 4.2}, "400 °C": {"prefactor_THz": 62.0, "log10_of_the_rate_per_second": {"HSE06": -10.8, "DD-PBE0": -11.3, "HISS": -14.0, "HSE06, relaxed": -10.8}, "range_in_decades": 3.2}}, "notes": ["At the saddle, in r²SCAN, the highest filled level lies over the conduction edge or within 0.3 eV of it, so in a larger cell the band may take its electrons.", "At the saddle, in HISS, two electrons are unpaired, though the structure was found without spin."]}]}], "note_on_the_runs": "A run of rough relaxations has up to four, with the time of all and the steps of the longest.", "run_times": ["rough r²SCAN relaxations of a search, in our DFT code, 8 runs (161 atoms): 66 to 316 s each on 8 vCPUs (AMD EPYC).", "rough r²SCAN bands, with their saddles and descents, in our DFT code, 75 runs (161 atoms): 89 to 2,524 s each on 8 vCPUs (AMD EPYC, Intel Xeon).", "rough r²SCAN relaxations of a search, in our DFT code, 3 runs (161 atoms): 450 to 768 s each on 4 vCPUs (AMD EPYC).", "r²SCAN saddle search and single point, in our DFT code, 5 runs (161 atoms): 233 to 469 s each on 8 vCPUs (Intel Xeon).", "single points in HSE06, DD-PBE0, HISS, with the search for lower states, in our DFT code, 10 runs (161 atoms): 38 to 267 s each on one H100.", "HSE06 saddle search and single point, in our DFT code, 5 runs (161 atoms): 28 to 45 s each on one H100.", "r²SCAN relaxation and single point, in our DFT code, 6 runs (161 atoms): 174 to 254 s each on 8 vCPUs (AMD EPYC, Intel Xeon).", "HSE06 relaxation and single point, in our DFT code, 5 runs (161 atoms): 22 to 47 s each on one H100.", "the whole cell's rough r²SCAN force constants, by finite differences, in our DFT code, 7 runs (161 atoms): 173 to 276 s each on one H100."]}